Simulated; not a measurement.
{"reaction": "Ti(CH3)Cl3 + SiH3N(CH3)2 → Ti(N(CH3)2)Cl3 + SiH3CH3", "what": "Exchange of ligands in the gas: CH3 on Ti changes places with N(CH3)2 on the Si of SiH3N(CH3)2.", "about": "One reaction of two uncharged molecules in the gas. The first is a precursor for atomic layer or chemical vapour deposition, a fragment of one or the product of its earlier exchanges, and the other a co-reactant, etchant, by-product or radical that it may meet. Such reactions run where doses overlap, and are only analogues of those on a surface. The reaction was listed by rule, so the same pair may react faster in another way, and its molecules may never have been made. Each is taken as a monomer, though some, such as BH3 and many of Al's, dimerise. Formulas show which atoms are joined, and no multiple bonds.", "method": {"program": "PySCF 2.15.1, in Gaussian basis sets with density fitting. Elements beyond Kr have scalar-relativistic core potentials, and lighter ones no relativity.", "search": "The learned potential OrbMol-v2 searched each molecule's shapes, conformers and spins. It sought the path from random guesses with the bonds half made, and by drawing the free molecules together, and followed each saddle down on both sides. Isomers of one complex are taken to interconvert freely.", "structures": "The lowest few forms of each molecule and the lowest path's saddles were relaxed in ωB97X-D3(BJ), in def2-TZVP with def2-SVP on C and H. So were that path's intermediates, and the reactants' complex and the deepest one where the potential binds them by over 34 kJ/mol, in one whole spin. That functional also gave the harmonic vibrations (by finite differences), the dipoles, the Mayer bond orders and the Hirshfeld charges, whose free atoms are spherical, spin-restricted Hartree–Fock ones.", "energies": "Single points on those structures in def2-TZVPD, with no counterpoise correction. ωB97M-V is the main method, and each molecule has the spin that is lowest in it. Open shells are unrestricted, and so is a singlet saddle, pair's complex or molecule with a partly filled d shell, where ωB97X-D3(BJ) finds that lower. Those states were tested for stability only in that functional, from which the others start. The d⁰ molecules of Cr, Ru and Os were tested too, unless a doubt says otherwise, but are taken as open shells only where all four functionals prefer that by 8 kJ/mol or more, since exact exchange favours it. Other singlet molecules are restricted and untested. r²SCAN has no exact exchange, and usually puts barriers too low. Spin–orbit coupling is left out, but for the levels of free O, OH and halogen atoms, which are from separate first-order PBE0 runs in our DFT code.", "CCSD(T)": "On restricted Hartree–Fock orbitals with a frozen core, in def2-TZVPP, plus MP2's change on going to def2-QZVPP. It isn't extrapolated to a complete basis. Transition metals' outer s and p shells, and the d shells of Ga to Br and In to I, are correlated in these valence bases with no counterpoise correction, which overbinds their saddles and complexes (by up to 26 kJ/mol, or 39%, in a few tests in MP2).", "thermal_terms": "Ideal gases at 1 bar, of rigid rotors with unscaled harmonic vibrations, each in one conformer. The entropy of modes under about 100 cm⁻¹ is damped by Grimme's formula. All the methods share these terms.", "rates": "Transition-state theory from the free reactants over each saddle, with Eckart's tunnelling. That is in series with their meeting, as hard spheres 5 Å across, and with the products' parting, by detailed balance with such a meeting (or for a single product, with its falling apart at kT/h). They're forward rates, in the limit of high pressure, with any complex in a steady state. An error of 10 kJ/mol changes one eightfold at 300 °C. The shared entropies' error can be tenfold too, and isn't in the spread."}, "known_errors": ["Against measurements on small molecules, ωB97M-V missed three of our five marks. Its reaction enthalpies are off by 7 kJ/mol on average (8%) in 27 cases with no transition metal, which passed, and by 20 (24%) in 14 with one, which missed. Its 16 rates of abstraction are off threefold on average, which passed. Its 12 other rates are off twentyfold, and their changes between like cases by 106%, which missed. The worst are its only two of transition metals: Ti(NMe2)4 with NH3 is ten million times too slow, for no known reason, and Fe(CO)4 with H2, which changes spin, 20,000 times too fast. Its 20 activation energies are off by 7 kJ/mol (42%), which missed. In that order CCSD(T), which lacks that Ti case, is off by 6%, 16%, elevenfold, eightfold and 21%. Four more cases have no calculated rate. Nearly all the rates are of silanes and germanes, and none is of Mo, W, Ru, Rh or Ir, nor of an exchange between centres, a silylation, an addition to an oxo or a transfer of O.", "In 47 random cases with a rate, most of them small, a separate search from other random starts gave one over ten times higher in 1 (2%), by 300,000 times, and over ten times lower in 2.", "DFT refines only the potential's lowest saddle for a stage, unless that fails. "], "molecules": {"Ti(CH3)Cl3": {"spin": "singlet", "reacting_bonds": ["Ti–C 2.01 Å, order 1.20"], "dipole_D": 1.74, "symmetry_number": 3}, "SiH3N(CH3)2": {"spin": "singlet", "reacting_bonds": ["Si–N 1.72 Å, order 1.11"], "charges_e": ["Si +0.34"], "dipole_D": 1.06, "symmetry_number": 1}, "Ti(N(CH3)2)Cl3": {"spin": "singlet", "reacting_bonds": ["Ti–N 1.81 Å, order 1.24"], "dipole_D": 4.41, "symmetry_number": 1}, "SiH3CH3": {"spin": "singlet", "reacting_bonds": ["Si–C 1.87 Å, order 1.10"], "charges_e": ["Si +0.31"], "dipole_D": 0.83, "symmetry_number": 3}}, "reaction_enthalpy_at_298_K_kJ_mol": {"ωB97M-V": -72.1, "PW6B95-D3(BJ)": -79.2, "PBE0-D3(BJ)": -81.3, "r²SCAN-D4": -85.2, "CCSD(T)": -85.6, "range": "13.5 kJ/mol, 17% of their mean size", "signs": "agree"}, "of_which_zero_point_kJ_mol": 2.7, "reaction_entropy_at_298_K_J_mol_K": -12.4, "ωB97M-V_reaction_free_energy_at_1_bar_kJ_mol": {"100 °C": -67.1, "200 °C": -65.2, "300 °C": -63.2, "400 °C": -61.1}, "paths": [{"whole_spin": "singlet", "tries": 128, "path": "The lowest found. A lower one may exist.", "stages": [{"saddle_between": "the reactants' complex and the products' complex, by descents on the potential, whose saddle is like this one", "imaginary_mode_cm-1": "283i", "enthalpy_over_the_free_reactants_at_298_K_kJ_mol": {"ωB97M-V": 65.4, "PW6B95-D3(BJ)": 42.3, "PBE0-D3(BJ)": 47.0, "r²SCAN-D4": 51.4, "range": "23.1 kJ/mol, 45% of their mean size", "signs": "agree"}, "of_which_zero_point_kJ_mol": 15.9, "entropy_at_298_K_J_mol_K": -226.1, "parting": ["Ti–C 2.37 Å, order 0.48", "Si–N 1.90 Å, order 0.68"], "forming": ["Ti–N 2.12 Å, order 0.54", "Si–C 2.06 Å, order 0.70"], "other_bonds_between_the_two": ["Ti–Si 2.59 Å, order 0.38", "Ti–H 2.03 Å, order 0.26"], "charge_on_the_first_reactants_atoms_e": -0.1, "structure_Å": "Ti 0.00 0.00 0.00; C 0.33 2.34 0.15; H -0.76 2.14 0.24; H 0.36 3.22 -0.52; H 0.71 2.65 1.13; Cl -2.15 -0.05 -0.48; Cl 0.12 0.11 2.21; Cl 0.59 -2.10 -0.27; C 1.17 -0.31 -2.82; H 1.57 0.19 -3.72; H 1.98 -0.87 -2.34; H 0.39 -1.03 -3.13; N 0.61 0.70 -1.91; C -0.33 1.55 -2.66; H -1.09 0.92 -3.15; H 0.22 2.11 -3.44; H -0.85 2.26 -2.01; Si 1.94 1.51 -0.82; H 2.72 2.55 -0.07; H 2.95 1.30 -1.92; H 2.01 0.24 0.03"}], "lowest_complexes_found": [{"what": "the reactants' complex", "enthalpy_over_the_free_reactants_at_298_K_kJ_mol": {"ωB97M-V": -37.5, "PW6B95-D3(BJ)": -37.7, "PBE0-D3(BJ)": -33.9, "r²SCAN-D4": -28.5, "range": "9.2 kJ/mol, 27% of their mean size", "signs": "agree"}, "entropy_at_298_K_J_mol_K": -194.9, "parting": ["Ti–C 2.05 Å, order 1.18", "Si–N 1.80 Å, order 0.84"], "forming": ["Ti–N 2.32 Å, order 0.35", "Si–C 3.55 Å, order 0.00"], "charge_on_the_first_reactants_atoms_e": -0.19}]}], "rates": {"°C": [100, 200, 300, 400], "log10_rate_constant_cm3_per_molecule_and_s": {"ωB97M-V": [-27.3, -25.2, -23.8, -22.8], "PW6B95-D3(BJ)": [-24.1, -22.7, -21.7, -21.0], "PBE0-D3(BJ)": [-24.8, -23.2, -22.1, -21.4], "r²SCAN-D4": [-25.4, -23.7, -22.5, -21.7], "range": [3.2, 2.5, 2.1, 1.8]}, "ωB97M-V_log10_chance_per_collision": [-17.8, -15.8, -14.4, -13.4], "ωB97M-V_limited_at_300_°C_by": "a saddle", "ωB97M-V_tunnelling_factor_at_the_highest_saddle": [1.1, 1.0, 1.0, 1.0]}, "run_times": ["search over shapes, conformers and spins, with the learned potential OrbMol-v2, 4 runs (8 to 13 atoms): 14 to 34 s each on 4 vCPUs (AMD EPYC, Intel Xeon).", "ωB97X-D3(BJ) relaxations and vibrations, and single points in four functionals, in PySCF, 2 runs (8 to 13 atoms): 237 to 656 s each on 8 vCPUs (AMD EPYC).", "ωB97X-D3(BJ) relaxations and vibrations, and single points in four functionals, in PySCF, 2 runs (8 to 13 atoms): 72 to 245 s each on 4 vCPUs (AMD EPYC).", "search for a reaction's path, with the learned potential OrbMol-v2, 2 runs (21 atoms): 486 to 625 s each on 16 vCPUs (AMD EPYC).", "ωB97X-D3(BJ) saddle search and vibrations, and single points in four functionals, in PySCF (21 atoms): 1,053 s on 16 vCPUs (AMD EPYC).", "ωB97X-D3(BJ) relaxation of a complex, its vibrations, and single points in four functionals, in PySCF (21 atoms): 1,924 s on 16 vCPUs (AMD EPYC).", "CCSD(T) in a triple-zeta basis, and MP2 in that and a quadruple-zeta one, in PySCF, 2 runs (8 to 13 atoms): 349 to 796 s each on 8 vCPUs (AMD EPYC).", "CCSD(T) in a triple-zeta basis, and MP2 in that and a quadruple-zeta one, in PySCF (13 atoms): 3,004 s on 16 vCPUs (AMD EPYC).", "CCSD(T) in a triple-zeta basis, and MP2 in that and a quadruple-zeta one, in PySCF (8 atoms): 39 s on 4 vCPUs (AMD EPYC)."]}